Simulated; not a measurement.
{"material": "Cmcm ScGe₂(010) on P4₂/mnm GeO₂(100)", "family": "metals on semiconductors and insulators", "design": {"substrate": "GeO2", "film": "ScGe2", "fit": 1}, "method": "One abrupt interface between two stoichiometric slabs in vacuum, at 0 K, with the film strained to the substrate. Indices are on the axes of each space group's standard setting. Each crystal was relaxed beforehand in r²SCAN+rVV10 in VASP. The learned potential PET-MAD ranked its faces and endings, and with D3 chose the arrangement, and but for magnetic metals and some other magnets set the film's thinning and inner displacements and each slab's far face, which DFT holds as they are. r²SCAN+rVV10 in our DFT code (PAW, 480 eV, dipole correction) relaxed up to 6 Å on each side of the interface, and the same atoms of each slab alone, for up to three pairs of endings. The values are those of the pair with the highest work of separation less the cost of its two cuts, which is the potential's less what the bare slabs gain in DFT. Band edges are those of the unstrained bulk crystals in HSE06, plus any spin–orbit shift from r²SCAN in VASP, lined up by the atoms' potentials in each slab's middle, and followed to the interface along any field there.", "check_against_measurements": {"summary": "The barriers were compared with published measurements on 249 pairs, whatever face was measured and with a pair's two barriers related by its measured gap, and were 0.45 eV off for electrons and 0.53 for holes (root mean square), with the largest misses on wide gaps. Their differences between two substrates under one metal beat predicting none, though for electrons only narrowly without the gaps of over 5 eV, but those between two metals on one substrate didn't: they were 0.44 eV off against 0.38, though 70% of those measured at 0.2 eV or more had the right sign. The works were compared with those of 62 pairs, mostly from liquid drops on ceramics or glass and then raised by 28% (the median by which the solid metals' calculated surface energies exceed their liquids' measured surface tensions), and were 0.76 J/m² too high on average, most of all on nitrides, SiC and diamond, and their differences were worse than predicting none (1.04 against 0.54 J/m²). The dipole is unchecked. Where two metals' barriers were calculated to differ by 0.65 eV or more, the measured difference was typically a third of that, so a ranking of metals is the calculation's, and may not hold in real contacts. The 25 electron barriers that were calculated at 0.6 eV or less, with 1.5 eV or more for holes, were 0.5 eV too low on average. About a fifth of the library was added after this comparison: most of its magnets, ordered alloys and semimetals, every crystal of over 24 atoms, and those with Pr, Nd or a noble gas. Eleven electron barriers with those metals, seven of them Cr's, were then 0.77 eV off, or 0.43 without Cr on BN, which was 2.2 eV too low. Three more were stopped unfinished.", "properties": {"electron barrier": {"bar": "missed, with an error in a change of substrate of 0.63 eV, against a bar of 0.40 and 1.31 for predicting no change", "least_change_taken_as_resolved": "0.65 eV"}, "hole barrier": {"bar": "missed, with an error in a change of substrate of 0.80 eV, against a bar of 0.40 and 1.71 for predicting no change", "least_change_taken_as_resolved": "0.8 eV"}}, "failed": {"a barrier's change between two metals on one substrate": "an error of 0.44 eV, against a bar of 0.40 and 0.38 for predicting no change", "work of separation": "an error in a change of 1.04 J/m², against a bar of 0.45 and 0.54 for predicting no change"}}, "known_limit": "Against measurements of liquid metals on crystals with a gap, this method's works of separation did worse than predicting no change. They are those of ideal, clean faces, and can be many times the measured ones, above all on diamond, SiC and nitrides.", "warnings": ["Nothing tests how far the two crystals would react in time, or whether this interface could be grown. Other faces, endings or oxygen contents can give very different values."], "caution": "Some of these results are doubtful; see the notes after them.", "substrate": {"formula": "GeO2", "space_group": "P4_2/mnm", "lattice_lengths_A": [4.4, 4.4, 2.875], "face": "(100)", "cells_in_the_ending": 1, "outer_planes_before_relaxing": "O, Ge at 0.9 Å, O at 1.7 Å, O at 2.2 Å", "on_the_relaxed_bare_face": "each element's outermost atom lies at a depth of 0.0 Å for O and 1.0 Å for Ge", "hse06_gap_eV": 3.75, "r2scan_rvv10_gap_without_spin_orbit_coupling_eV": 2.51, "spin_orbit_coupling_included": true, "bare_ionisation_energy_eV": 9.58, "bare_electron_affinity_eV": 5.83}, "film": {"formula": "ScGe2", "space_group": "Cmcm", "lattice_lengths_A": [3.868, 14.955, 3.777], "face": "(010)", "cells_in_the_ending": 1, "outer_planes_before_relaxing": "Sc, Ge at 0.7 Å, Ge at 2.4 Å", "on_the_relaxed_bare_face": "each element's outermost atom lies at a depth of 0.0 Å for Sc and 0.2 Å for Ge", "note": "The lattice lengths are the unstrained crystal's, and the bare levels the strained film's.", "bare_work_function_eV": 2.89}, "fit": "5 cells of ScGe₂(010) on 6 of GeO₂(100), with [10-2] along [001], in 75.9 Å² and 204 atoms; the film is strained by +2.9% and +0.9% in the plane and −1.6% along its normal", "values": {"electron_barrier_eV": -0.18, "hole_barrier_eV": 3.93, "work_of_separation_J_per_m2": 2.03, "shortest_distance_across_A": 1.99, "interface_dipole_eV": -2.76}, "standard_errors": {"electron_barrier_eV": 0.2, "hole_barrier_eV": 0.2, "interface_dipole_eV": 0.2}, "definitions": {"electron_barrier_eV": "The substrate's conduction edge less the Fermi level.", "hole_barrier_eV": "The Fermi level less the substrate's valence edge.", "work_of_separation_J_per_m2": "The energy to part the interface into two relaxed slabs, with the film still strained.", "shortest_distance_across_A": "The shortest distance between an atom of the substrate and one of the film.", "interface_dipole_eV": "How far joining raises the film's levels against the substrate's, from where a common vacuum level puts them.", "standard_errors": "Rough allowances for tied endings, a field in a slab, charge in r²SCAN's bands or a semimetal's gap on the k-mesh. They aren't statistical, and leave out the method's own error."}, "search": ["the learned potential PET-MAD, with D3's dispersion, relaxed 32 placings of 2 pairs of endings, and has a work of separation of 2.20 J/m² for this one", "GeO₂ ends, before relaxing and in one cell of its face, in O, Ge at 0.9 Å, O at 1.7 Å, O at 2.2 Å", "ScGe₂ ends, before relaxing and in one cell of its face, in Sc, Ge at 0.7 Å, Ge at 2.4 Å"], "other_endings": [], "bonding": "shortest distance across 1.99 Å (Sc–O, the film's atom first); contacts within 1.17 times their covalent radii and 0.7 Å of both atoms' shortest: Sc–O 10.5 per nm² at 1.99–2.16 Å", "structure": {"cell_A": [[8.626, 0.0, 0.0], [0.0, 8.799, 0.0], [0.0, 0.0, 46.08]], "symbols": "O Ge O O Ge O O Ge O O Ge O O Ge O O Ge O O Ge O O Ge O O Ge O O Ge O O Ge O O Ge O O Ge O O Ge O O Ge O O Ge O O Ge O O Ge O O Ge O O Ge O O Ge O O Ge O O Ge O O Ge O O Ge O O Ge O O Ge O O Ge O O Ge O O Ge O O Ge O O Ge O O Ge O O Ge O O Ge O O Ge O O Ge O O Ge O O Ge O O Ge O O Ge O O Ge O O Ge O O Ge O O Ge O O Ge O O Ge O O Ge O Ge Ge Sc Ge Ge Sc Ge Ge Sc Ge Ge Sc Ge Ge Sc Ge Ge Sc Ge Ge Sc Ge Ge Sc Ge Ge Sc Ge Ge Sc Ge Ge Sc Ge Ge Sc Ge Ge Sc Ge Ge Sc Ge Ge Sc Ge Ge Sc Ge Ge Sc Ge Ge Sc Ge Ge Sc Ge Ge Sc", "substrate_atoms": 144, "positions_from_the_learned_potential_A": [[8.62, 1.6, 7.13], [1.44, 2.12, 8.11], [0.0, 3.2, 8.88], [1.44, 0.92, 9.49], [0.0, 0.0, 10.31], [1.44, 3.54, 11.15], [8.63, 1.34, 11.66], [1.44, 2.2, 12.51], [0.0, 3.06, 13.36], [1.44, 0.86, 13.85], [0.0, 0.0, 14.71], [1.44, 3.54, 15.56], [0.0, 1.34, 16.05], [1.44, 2.2, 16.91], [0.0, 3.06, 17.76], [1.44, 0.86, 18.25], [0.0, 0.0, 19.11], [1.44, 3.57, 20.01], [0.03, 1.36, 20.47], [1.47, 2.23, 21.29], [0.01, 3.05, 22.21], [1.51, 0.99, 22.72], [0.04, 0.19, 23.41], [1.59, 3.52, 24.36], [8.62, 6.0, 7.13], [1.44, 6.52, 8.11], [0.0, 7.6, 8.88], [1.44, 5.32, 9.49], [0.0, 4.4, 10.31], [1.44, 7.94, 11.15], [8.63, 5.74, 11.66], [1.44, 6.6, 12.51], [0.0, 7.46, 13.36], [1.44, 5.26, 13.85], [0.0, 4.4, 14.71], [1.44, 7.94, 15.56], [0.0, 5.74, 16.05], [1.44, 6.6, 16.91], [0.0, 7.46, 17.76], [1.44, 5.26, 18.25], [0.0, 4.4, 19.11], [1.43, 7.97, 19.99], [8.61, 5.75, 20.52], [1.4, 6.63, 21.26], [8.61, 7.51, 22.26], [1.42, 5.42, 22.81], [0.1, 4.33, 23.46], [1.41, 8.11, 24.44], [2.87, 1.6, 7.13], [4.31, 2.12, 8.11], [2.88, 3.2, 8.88], [4.31, 0.92, 9.49], [2.88, 0.0, 10.31], [4.31, 3.54, 11.15], [2.88, 1.34, 11.66], [4.31, 2.2, 12.51], [2.88, 3.06, 13.36], [4.31, 0.86, 13.85], [2.88, 0.0, 14.71], [4.31, 3.54, 15.56], [2.88, 1.34, 16.05], [4.31, 2.2, 16.91], [2.88, 3.06, 17.76], [4.31, 0.86, 18.25], [2.88, 0.0, 19.11], [4.32, 3.56, 19.99], [2.9, 1.34, 20.51], [4.33, 2.22, 21.32], [2.93, 3.12, 22.19], [4.22, 0.91, 22.87], [2.84, 8.63, 23.45], [3.43, 4.97, 25.08], [2.87, 6.0, 7.13], [4.31, 6.52, 8.11], [2.88, 7.6, 8.88], [4.31, 5.32, 9.49], [2.88, 4.4, 10.31], [4.31, 7.94, 11.15], [2.88, 5.74, 11.66], [4.31, 6.6, 12.51], [2.88, 7.46, 13.36], [4.31, 5.26, 13.85], [2.88, 4.4, 14.71], [4.31, 7.94, 15.56], [2.88, 5.74, 16.05], [4.31, 6.6, 16.91], [2.88, 7.46, 17.76], [4.31, 5.26, 18.25], [2.88, 4.4, 19.11], [4.31, 7.94, 19.99], [2.85, 5.73, 20.48], [4.32, 6.59, 21.28], [2.84, 7.46, 22.11], [4.3, 5.3, 22.65], [2.86, 4.51, 23.43], [4.04, 7.77, 24.48], [5.75, 1.6, 7.13], [7.19, 2.12, 8.11], [5.75, 3.2, 8.88], [7.19, 0.92, 9.49], [5.75, 0.0, 10.31], [7.19, 3.54, 11.15], [5.75, 1.34, 11.66], [7.19, 2.2, 12.51], [5.75, 3.06, 13.36], [7.19, 0.86, 13.85], [5.75, 0.0, 14.71], [7.19, 3.54, 15.56], [5.75, 1.34, 16.05], [7.19, 2.2, 16.91], [5.75, 3.06, 17.76], [7.19, 0.86, 18.25], [5.75, 0.0, 19.11], [7.2, 3.55, 20.0], [5.72, 1.32, 20.48], [7.18, 2.17, 21.27], [5.77, 3.03, 22.17], [7.2, 0.89, 22.62], [5.66, 8.78, 23.72], [7.83, 4.25, 24.93], [5.75, 6.0, 7.13], [7.19, 6.52, 8.11], [5.75, 7.6, 8.88], [7.19, 5.32, 9.49], [5.75, 4.4, 10.31], [7.19, 7.94, 11.15], [5.75, 5.74, 11.66], [7.19, 6.6, 12.51], [5.75, 7.46, 13.36], [7.19, 5.26, 13.85], [5.75, 4.4, 14.71], [7.19, 7.94, 15.56], [5.75, 5.74, 16.05], [7.19, 6.6, 16.91], [5.75, 7.46, 17.76], [7.19, 5.26, 18.25], [5.75, 4.4, 19.11], [7.19, 7.96, 20.02], [5.77, 5.75, 20.5], [7.17, 6.63, 21.37], [5.72, 7.47, 22.26], [7.24, 5.28, 22.74], [5.77, 4.36, 23.59], [8.15, 0.77, 25.03], [3.42, 5.04, 38.95], [2.58, 7.67, 38.94], [1.7, 5.92, 36.71], [2.56, 3.28, 36.22], [2.56, 7.67, 34.48], [3.42, 5.03, 33.82], [4.29, 6.79, 31.65], [1.71, 5.91, 31.62], [0.89, 4.15, 29.51], [3.44, 5.01, 28.73], [1.59, 6.02, 27.24], [4.11, 6.61, 26.14], [5.15, 8.56, 38.95], [4.3, 2.4, 38.94], [3.42, 0.64, 36.71], [4.29, 6.8, 36.22], [4.29, 2.39, 34.48], [5.15, 8.55, 33.82], [6.01, 1.51, 31.65], [3.43, 0.63, 31.62], [2.61, 7.68, 29.44], [5.1, 8.58, 28.5], [3.42, 0.83, 26.94], [6.45, 1.33, 26.2], [6.87, 3.28, 38.95], [6.03, 5.92, 38.94], [5.15, 4.16, 36.71], [6.01, 1.52, 36.22], [6.01, 5.91, 34.48], [6.88, 3.27, 33.82], [7.74, 5.03, 31.65], [5.16, 4.15, 31.62], [4.29, 2.36, 29.47], [6.85, 3.27, 29.01], [5.2, 3.99, 27.21], [7.73, 4.95, 26.73], [8.6, 6.8, 38.95], [7.75, 0.64, 38.94], [6.87, 7.68, 36.71], [7.74, 5.04, 36.22], [7.74, 0.64, 34.48], [8.6, 6.79, 33.82], [0.84, 8.55, 31.65], [6.88, 7.67, 31.62], [5.95, 5.96, 29.47], [8.56, 6.82, 28.97], [6.87, 7.53, 27.06], [0.8, 8.64, 26.4], [1.7, 1.52, 38.95], [0.85, 4.16, 38.94], [8.6, 2.4, 36.71], [0.84, 8.56, 36.22], [0.84, 4.15, 34.48], [1.7, 1.51, 33.82], [2.56, 3.27, 31.65], [8.61, 2.39, 31.62], [7.71, 0.61, 29.46], [1.79, 1.48, 28.84], [0.02, 2.43, 27.4], [2.44, 3.53, 26.29]], "relaxed_positions_A": [[8.62, 1.6, 7.13], [1.44, 2.12, 8.11], [0.0, 3.2, 8.88], [1.44, 0.92, 9.49], [0.0, 0.0, 10.31], [1.44, 3.54, 11.15], [8.63, 1.34, 11.66], [1.44, 2.2, 12.51], [0.0, 3.06, 13.36], [1.44, 0.86, 13.85], [0.0, 0.0, 14.71], [1.44, 3.54, 15.56], [0.0, 1.34, 16.05], [1.44, 2.2, 16.91], [0.0, 3.06, 17.76], [1.44, 0.86, 18.25], [0.0, 0.0, 19.11], [1.44, 3.55, 19.97], [0.04, 1.36, 20.44], [1.48, 2.22, 21.29], [0.02, 3.08, 22.15], [1.49, 0.99, 22.72], [0.02, 0.18, 23.43], [1.57, 3.54, 24.34], [8.62, 6.0, 7.13], [1.44, 6.52, 8.11], [0.0, 7.6, 8.88], [1.44, 5.32, 9.49], [0.0, 4.4, 10.31], [1.44, 7.94, 11.15], [8.63, 5.74, 11.66], [1.44, 6.6, 12.51], [0.0, 7.46, 13.36], [1.44, 5.26, 13.85], [0.0, 4.4, 14.71], [1.44, 7.94, 15.56], [0.0, 5.74, 16.05], [1.44, 6.6, 16.91], [0.0, 7.46, 17.76], [1.44, 5.26, 18.25], [0.0, 4.4, 19.11], [1.42, 7.95, 19.95], [8.61, 5.75, 20.48], [1.4, 6.63, 21.27], [8.61, 7.52, 22.21], [1.42, 5.43, 22.77], [0.11, 4.32, 23.45], [1.4, 8.08, 24.41], [2.87, 1.6, 7.13], [4.31, 2.12, 8.11], [2.88, 3.2, 8.88], [4.31, 0.92, 9.49], [2.88, 0.0, 10.31], [4.31, 3.54, 11.15], [2.88, 1.34, 11.66], [4.31, 2.2, 12.51], [2.88, 3.06, 13.36], [4.31, 0.86, 13.85], [2.88, 0.0, 14.71], [4.31, 3.54, 15.56], [2.88, 1.34, 16.05], [4.31, 2.2, 16.91], [2.88, 3.06, 17.76], [4.31, 0.86, 18.25], [2.88, 0.0, 19.11], [4.32, 3.55, 19.97], [2.9, 1.34, 20.49], [4.34, 2.21, 21.35], [2.92, 3.13, 22.17], [4.22, 0.91, 22.85], [2.83, 8.63, 23.45], [3.46, 4.95, 25.07], [2.87, 6.0, 7.13], [4.31, 6.52, 8.11], [2.88, 7.6, 8.88], [4.31, 5.32, 9.49], [2.88, 4.4, 10.31], [4.31, 7.94, 11.15], [2.88, 5.74, 11.66], [4.31, 6.6, 12.51], [2.88, 7.46, 13.36], [4.31, 5.26, 13.85], [2.88, 4.4, 14.71], [4.31, 7.94, 15.56], [2.88, 5.74, 16.05], [4.31, 6.6, 16.91], [2.88, 7.46, 17.76], [4.31, 5.26, 18.25], [2.88, 4.4, 19.11], [4.31, 7.93, 19.96], [2.84, 5.74, 20.45], [4.31, 6.58, 21.28], [2.83, 7.49, 22.06], [4.29, 5.31, 22.62], [2.87, 4.52, 23.44], [4.06, 7.74, 24.42], [5.75, 1.6, 7.13], [7.19, 2.12, 8.11], [5.75, 3.2, 8.88], [7.19, 0.92, 9.49], [5.75, 0.0, 10.31], [7.19, 3.54, 11.15], [5.75, 1.34, 11.66], [7.19, 2.2, 12.51], [5.75, 3.06, 13.36], [7.19, 0.86, 13.85], [5.75, 0.0, 14.71], [7.19, 3.54, 15.56], [5.75, 1.34, 16.05], [7.19, 2.2, 16.91], [5.75, 3.06, 17.76], [7.19, 0.86, 18.25], [5.75, 0.0, 19.11], [7.19, 3.54, 19.96], [5.73, 1.31, 20.46], [7.19, 2.16, 21.28], [5.79, 3.03, 22.16], [7.23, 0.9, 22.6], [5.61, 8.72, 23.73], [7.71, 4.15, 24.84], [5.75, 6.0, 7.13], [7.19, 6.52, 8.11], [5.75, 7.6, 8.88], [7.19, 5.32, 9.49], [5.75, 4.4, 10.31], [7.19, 7.94, 11.15], [5.75, 5.74, 11.66], [7.19, 6.6, 12.51], [5.75, 7.46, 13.36], [7.19, 5.26, 13.85], [5.75, 4.4, 14.71], [7.19, 7.94, 15.56], [5.75, 5.74, 16.05], [7.19, 6.6, 16.91], [5.75, 7.46, 17.76], [7.19, 5.26, 18.25], [5.75, 4.4, 19.11], [7.19, 7.95, 19.98], [5.77, 5.75, 20.46], [7.17, 6.62, 21.37], [5.72, 7.47, 22.22], [7.24, 5.29, 22.72], [5.8, 4.37, 23.63], [8.15, 0.78, 25.03], [3.41, 5.01, 38.95], [2.57, 7.65, 38.94], [1.69, 5.89, 36.71], [2.55, 3.25, 36.22], [2.55, 7.65, 34.48], [3.42, 5.01, 33.82], [4.28, 6.76, 31.65], [1.7, 5.88, 31.63], [0.87, 4.13, 29.52], [3.42, 4.99, 28.79], [1.6, 5.96, 27.22], [4.1, 6.62, 26.2], [5.14, 8.53, 38.95], [4.29, 2.37, 38.94], [3.42, 0.61, 36.71], [4.28, 6.77, 36.22], [4.28, 2.37, 34.48], [5.14, 8.53, 33.82], [6.01, 1.48, 31.65], [3.42, 0.61, 31.63], [2.58, 7.66, 29.43], [5.12, 8.55, 28.58], [3.43, 0.75, 26.91], [6.44, 1.29, 26.24], [6.86, 3.25, 38.95], [6.02, 5.89, 38.94], [5.14, 4.13, 36.71], [6.0, 1.49, 36.22], [6.0, 5.89, 34.48], [6.87, 3.25, 33.82], [7.73, 5.0, 31.65], [5.15, 4.12, 31.63], [4.3, 2.34, 29.47], [6.86, 3.24, 29.01], [5.2, 3.97, 27.19], [7.73, 4.89, 26.69], [8.59, 6.77, 38.95], [7.74, 0.61, 38.94], [6.87, 7.65, 36.71], [7.73, 5.01, 36.22], [7.73, 0.61, 34.48], [8.59, 6.77, 33.82], [0.83, 8.52, 31.65], [6.87, 7.64, 31.63], [5.94, 5.92, 29.46], [8.56, 6.79, 28.93], [6.83, 7.49, 27.04], [0.77, 8.61, 26.41], [1.69, 1.49, 38.95], [0.84, 4.13, 38.94], [8.59, 2.37, 36.71], [0.83, 8.53, 36.22], [0.83, 4.13, 34.48], [1.69, 1.49, 33.82], [2.56, 3.24, 31.65], [8.6, 2.37, 31.63], [7.73, 0.58, 29.47], [1.79, 1.47, 28.82], [0.03, 2.4, 27.36], [2.47, 3.48, 26.3]], "largest_force_eV_per_A": 0.046}, "notes_on_the_results": {"warnings": ["The Fermi level has reached r²SCAN's own conduction band, whose carriers hold it back, so the barriers are less sure. The edges are read just behind the relaxed atoms.", "A negative barrier's size isn't reliable, since the edges were corrected after the charge had settled, and the k-mesh misses the band's extremum. It means that there is little or no barrier, and that the other is about the gap.", "The joined cell has rearranged, moving an atom of O in GeO₂ by 2.0 Å, and another search could end elsewhere.", "The crystals have begun to react or mix, and the values include that. These atoms have lost at least half of their shortest bonds to their own crystal, and are bonded to the other: 2 O of GeO₂ (from Ge to Sc)."]}, "run_times": ["structure search with the learned potential PET-MAD and D3 (204 atoms): 773 s on 16 vCPUs (AMD EPYC).", "r²SCAN+rVV10 potentials and edges of a bulk crystal in our DFT code (6 atoms): 4 s on 16 vCPUs (AMD EPYC).", "HSE06 band edges of a bulk crystal in our DFT code (6 atoms): 5 s on 16 vCPUs (AMD EPYC).", "r²SCAN+rVV10 relaxation of a slab in our DFT code, 3 runs (60 to 204 atoms): 59 to 367 s each on 16 vCPUs (AMD EPYC, Intel Xeon).", "r²SCAN+rVV10 single point of a slab in our DFT code (204 atoms): 183 s on 60 vCPUs (Intel Xeon).", "r²SCAN+rVV10 single point of a slab in our DFT code, 2 runs (60 to 144 atoms): 68 to 218 s each on 16 vCPUs (Intel Xeon)."]}